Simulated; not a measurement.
{"formula": "YIr2Ga5", "space_group": "Immm", "property": "orbital make-up of the electronic states", "method": {"name": "r²SCAN, with Löwdin's projections of the states", "program": "our DFT code", "known_error": "In our tests on 61 crystals, our DFT code and VASP agreed within 0.05 eV on a centre and 1 point on a share nine times in ten, but another choice of orbitals often changes a share by 10 to 60% of itself, and typically moves a centre by 0.1 eV, or by 0.3 for an early metal's d and 0.7 for a metal's p."}, "notes": ["Our DFT code projects the states on free atoms' orbitals, made orthogonal by Löwdin's method, and our own script averages over energy, so counts and shares are approximate.", "A shell's centre is the mean energy of the middle 80% of its filled states, over all its element's atoms, and its marks are the means around their 10% and 90% points. Its count includes its share of the bonds, so a formally empty shell has one too.", "Energies are from the Fermi level, and states are counted down to −12 eV, or −17 for Y 4d, Ga 4s and Ga 4p. A shell may have gaps between its marks, so its centre is a mean and needn't be a level. Weight in a distant band can pull a mark far out, and the centre too.", "Densities of states are of both spins, and are converged to about 5%, except beside narrow peaks and in dips. Those at the Fermi level are averaged over about 0.1 eV, so beside a steep edge they take in its tail.", "The rest of the states lies in shells that aren't named, such as most elements' outer s, or in no orbital, as between the atoms. Most metals' empty p shells aren't projected on, so their neighbours' counts and shares take in part of that weight.", "The d shell of Y is wide enough to take in part of the neighbours' states, so its weight in the filled states and at the Fermi level can be too high.", "These states are calculated without spin–orbit coupling, which would split Ir 5d."], "structure": {"cell": {"a": 3.849, "b": 7.439, "c": 9.811}, "sites": [["Y", "2a", 0, 0, 0], ["Ir", "4j", 0.5, 0, 0.2539], ["Ga", "2d", 0.5, 0, 0.5], ["Ga", "8l", 0, 0.1968, 0.3518]], "relaxed_in": "r²SCAN", "starting_structure": "a guess, made by putting other elements into a known structure and scaling its cell"}, "values": {"filled_shells": {"Y 4d": {"electrons_per_atom": 1.9, "centre_eV": -2.76, "lower_mark_eV": -6.8, "upper_mark_eV": -0.5}, "Ir 5d": {"electrons_per_atom": 8.1, "centre_eV": -3.07, "lower_mark_eV": -5.3, "upper_mark_eV": -1.2}, "Ga 4s": {"electrons_per_atom": 1.0, "centre_eV": -7.0, "lower_mark_eV": -10.4, "upper_mark_eV": -2.8}, "Ga 4p": {"electrons_per_atom": 2.1, "centre_eV": -4.07, "lower_mark_eV": -8.8, "upper_mark_eV": -0.7}}, "states_at_the_fermi_level_per_eV_per_atom": 0.38, "mean_states_per_eV_per_atom_in_ranges_from_the_fermi_level": {"−1.5 to 0 eV": 0.46, "−0.3 to 0 eV": 0.42, "0 to 0.3 eV": 0.34, "0 to 1.5 eV": 0.33}, "shares_at_the_fermi_level_percent": {"Ga 4p": 45, "Ir 5d": 30, "Y 4d": 13, "Ga 4s": 6, "the rest": 7}, "states_at_the_fermi_level_per_eV_per_atom_of_its_element": {"Y 4d": 0.4, "Ir 5d": 0.45, "Ga 4s": 0.035, "Ga 4p": 0.28}}, "ground_state": {"method": "r²SCAN", "program": "our DFT code", "energy_above_hull_meV_per_atom": 130, "magnetic_order": "none"}, "notes_on_the_results": {"notes": ["Within 1.5 eV of the Fermi level the density of states, per eV and atom and averaged over about 0.1 eV, is highest (0.60) at −1.20 eV. Within 1.5 eV of the Fermi level it is lowest (0.27) at +0.50 eV."]}, "run_times": {"this_property": ["Our DFT code, r²SCAN single point with density of states (8 atoms, 10×10×10 k-mesh, 19×19×19 k-mesh for the density of states): 47 s on 16 vCPUs (AMD EPYC)."]}}